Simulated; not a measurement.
{"reaction": "SiH2I2 + HCl → SiHClI2 + H2", "what": "Protolysis in the gas: the Cl of HCl takes the place of H on Si, and that leaves with its H.", "about": "One reaction of two uncharged molecules in the gas. The first is a precursor for atomic layer or chemical vapour deposition, a fragment of one or the product of its earlier exchanges, and the other a co-reactant, etchant, by-product or radical that it may meet. Such reactions run where doses overlap, and are only analogues of those on a surface. The reaction was listed by rule, so the same pair may react faster in another way, and its molecules may never have been made. Each is taken as a monomer, though some, such as BH3 and many of Al's, dimerise. Formulas show which atoms are joined, and no multiple bonds.", "method": {"program": "PySCF 2.15.1, in Gaussian basis sets with density fitting. Elements beyond Kr have scalar-relativistic core potentials, and lighter ones no relativity.", "search": "The learned potential OrbMol-v2 searched each molecule's shapes, conformers and spins. It sought the path from random guesses with the bonds half made, and by drawing the free molecules together, and followed each saddle down on both sides. Isomers of one complex are taken to interconvert freely.", "structures": "The lowest few forms of each molecule and the lowest path's saddles were relaxed in ωB97X-D3(BJ), in def2-TZVP with def2-SVP on C and H. So were that path's intermediates, and the reactants' complex and the deepest one where the potential binds them by over 34 kJ/mol, in one whole spin. That functional also gave the harmonic vibrations (by finite differences), the dipoles, the Mayer bond orders and the Hirshfeld charges, whose free atoms are spherical, spin-restricted Hartree–Fock ones.", "energies": "Single points on those structures in def2-TZVPD, with no counterpoise correction. ωB97M-V is the main method, and each molecule has the spin that is lowest in it. Open shells are unrestricted, and so is a singlet saddle, pair's complex or molecule with a partly filled d shell, where ωB97X-D3(BJ) finds that lower. Those states were tested for stability only in that functional, from which the others start. The d⁰ molecules of Cr, Ru and Os were tested too, unless a doubt says otherwise, but are taken as open shells only where all four functionals prefer that by 8 kJ/mol or more, since exact exchange favours it. Other singlet molecules are restricted and untested. r²SCAN has no exact exchange, and usually puts barriers too low. Spin–orbit coupling is left out, but for the levels of free O, OH and halogen atoms, which are from separate first-order PBE0 runs in our DFT code.", "CCSD(T)": "On restricted Hartree–Fock orbitals with a frozen core, in def2-TZVPP, plus MP2's change on going to def2-QZVPP. It isn't extrapolated to a complete basis. Transition metals' outer s and p shells, and the d shells of Ga to Br and In to I, are correlated in these valence bases with no counterpoise correction, which overbinds their saddles and complexes (by up to 26 kJ/mol, or 39%, in a few tests in MP2).", "thermal_terms": "Ideal gases at 1 bar, of rigid rotors with unscaled harmonic vibrations, each in one conformer. The entropy of modes under about 100 cm⁻¹ is damped by Grimme's formula. All the methods share these terms.", "rates": "Transition-state theory from the free reactants over each saddle, with Eckart's tunnelling. That is in series with their meeting, as hard spheres 5 Å across, and with the products' parting, by detailed balance with such a meeting (or for a single product, with its falling apart at kT/h). They're forward rates, in the limit of high pressure, with any complex in a steady state. An error of 10 kJ/mol changes one eightfold at 300 °C. The shared entropies' error can be tenfold too, and isn't in the spread."}, "known_errors": ["Against measurements on small molecules, ωB97M-V missed three of our five marks. Its reaction enthalpies are off by 7 kJ/mol on average (8%) in 27 cases with no transition metal, which passed, and by 20 (24%) in 14 with one, which missed. Its 16 rates of abstraction are off threefold on average, which passed. Its 12 other rates are off twentyfold, and their changes between like cases by 106%, which missed. The worst are its only two of transition metals: Ti(NMe2)4 with NH3 is ten million times too slow, for no known reason, and Fe(CO)4 with H2, which changes spin, 20,000 times too fast. Its 20 activation energies are off by 7 kJ/mol (42%), which missed. In that order CCSD(T), which lacks that Ti case, is off by 6%, 16%, elevenfold, eightfold and 21%. Four more cases have no calculated rate. Nearly all the rates are of silanes and germanes, and none is of Mo, W, Ru, Rh or Ir, nor of an exchange between centres, a silylation, an addition to an oxo or a transfer of O.", "In 47 random cases with a rate, most of them small, a separate search from other random starts gave one over ten times higher in 1 (2%), by 300,000 times, and over ten times lower in 2.", "DFT refines only the potential's lowest saddle for a stage, unless that fails. "], "molecules": {"SiH2I2": {"spin": "singlet", "reacting_bonds": ["Si–H 1.48 Å, order 0.94"], "charges_e": ["Si +0.24"], "dipole_D": 0.84, "symmetry_number": 2}, "HCl": {"spin": "singlet", "reacting_bonds": ["H–Cl 1.28 Å, order 0.99"], "dipole_D": 1.26, "symmetry_number": 1}, "SiHClI2": {"spin": "singlet", "reacting_bonds": ["Si–Cl 2.03 Å, order 1.21"], "charges_e": ["Si +0.25"], "dipole_D": 0.63, "symmetry_number": 1}, "H2": {"spin": "singlet", "reacting_bonds": ["H–H 0.76 Å, order 1.00"], "dipole_D": 0.0, "symmetry_number": 2}}, "reaction_enthalpy_at_298_K_kJ_mol": {"ωB97M-V": -76.4, "PW6B95-D3(BJ)": -78.6, "PBE0-D3(BJ)": -75.2, "r²SCAN-D4": -81.5, "CCSD(T)": -74.2, "range": "7.3 kJ/mol, 9% of their mean size", "signs": "agree"}, "of_which_zero_point_kJ_mol": -8.3, "reaction_entropy_at_298_K_J_mol_K": -19.9, "ωB97M-V_reaction_free_energy_at_1_bar_kJ_mol": {"100 °C": -68.9, "200 °C": -67.1, "300 °C": -65.5, "400 °C": -64.1}, "paths": [{"whole_spin": "singlet", "tries": 192, "path": "The lowest found. A lower one may exist.", "stages": [{"saddle_between": "the reactants' complex and the products' complex, by descents in DFT", "imaginary_mode_cm-1": "915i", "enthalpy_over_the_free_reactants_at_298_K_kJ_mol": {"ωB97M-V": 157.6, "PW6B95-D3(BJ)": 146.9, "PBE0-D3(BJ)": 137.6, "r²SCAN-D4": 134.3, "CCSD(T)": 164.6, "range": "30.3 kJ/mol, 20% of their mean size", "signs": "agree"}, "of_which_zero_point_kJ_mol": 1.2, "entropy_at_298_K_J_mol_K": -131.8, "parting": ["Si–H 1.67 Å, order 0.45", "H–Cl 1.69 Å, order 0.29"], "forming": ["Si–Cl 2.44 Å, order 0.65", "H–H 0.92 Å, order 0.44"], "other_bonds_between_the_two": ["Si–H 1.80 Å, order 0.21"], "charge_on_the_first_reactants_atoms_e": 0.13, "structure_Å": "I 0.00 0.00 0.00; Si -0.31 2.41 0.40; H 0.98 2.54 -0.65; H -1.69 2.58 -0.07; I 0.33 2.68 2.69; Cl -0.09 4.80 -0.06; H 0.77 3.44 -0.60"}]}], "rates": {"°C": [100, 200, 300, 400], "log10_rate_constant_cm3_per_molecule_and_s": {"ωB97M-V": [-35.1, -30.4, -27.3, -25.1], "PW6B95-D3(BJ)": [-33.6, -29.2, -26.3, -24.2], "PBE0-D3(BJ)": [-32.3, -28.2, -25.5, -23.5], "r²SCAN-D4": [-31.9, -27.8, -25.2, -23.2], "CCSD(T)": [-36.1, -31.2, -27.9, -25.6], "range": [4.2, 3.4, 2.7, 2.4]}, "ωB97M-V_log10_chance_per_collision": [-25.7, -21.0, -18.0, -15.8], "ωB97M-V_limited_at_300_°C_by": "a saddle", "ωB97M-V_tunnelling_factor_at_the_highest_saddle": [1.8, 1.4, 1.3, 1.2]}, "run_times": ["search over shapes, conformers and spins, with the learned potential OrbMol-v2, 4 runs (2 to 5 atoms): 10 to 21 s each on 4 vCPUs (AMD EPYC, Intel Xeon).", "ωB97X-D3(BJ) relaxations and vibrations, and single points in four functionals, in PySCF, 3 runs (2 to 5 atoms): 8 to 118 s each on 4 vCPUs (AMD EPYC).", "ωB97X-D3(BJ) relaxations and vibrations, and single points in four functionals, in PySCF (5 atoms): 156 s on 8 vCPUs (Intel Xeon).", "search for a reaction's path, with the learned potential OrbMol-v2, 2 runs (7 atoms): 137 to 213 s each on 16 vCPUs (AMD EPYC).", "ωB97X-D3(BJ) saddle search and vibrations, and single points in four functionals, in PySCF (7 atoms): 910 s on 8 vCPUs (AMD EPYC).", "CCSD(T) in a triple-zeta basis, and MP2 in that and a quadruple-zeta one, in PySCF, 3 runs (5 to 7 atoms): 122 to 434 s each on 8 vCPUs (AMD EPYC).", "CCSD(T) in a triple-zeta basis, and MP2 in that and a quadruple-zeta one, in PySCF, 2 runs (2 atoms): 4 s each on 4 vCPUs (AMD EPYC)."]}